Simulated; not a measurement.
{"formula": "Sr4HfZr3O12", "space_group": "P-1", "property": "lattice thermal conductivity", "of": {"temperature_K": 300}, "method": {"name": "the phonons' Boltzmann equation with three-phonon, four-phonon and isotope scattering, and wave-like tunnelling between branches, on forces from r²SCAN", "program": "The DFT code, phono3py 4.13 and FourPhonon 1.3, with our own scripts for the force constants", "known_error": "In our test of r²SCAN near 300 K on 44 crystals that are bonded in three dimensions, it lay typically 13% above single crystals' measured values and 50% above polycrystals', and one in ten was off by a factor of 2."}, "notes": ["Hf and Zr are ordered here on sites with like surroundings, over which a real sample may mix them at random. The conductivity is the ordered model's. Scattering by disorder is left out, so the disordered alloy's may be several times lower, above all where it mixes unlike masses.", "The conductivity is a mean over directions, for the perfect lattice as it is at 0 K, whether or not that survives to this temperature.", "The force constants were fitted to the forces in 142 randomly displaced supercells, with Born charges found by perturbation theory with r²SCAN.", "The strongest bonds set the cubic forces' share, which says little of a loosely held atom.", "The carriers' medians are weighted by the heat that each mode carries, and that of the free path needn't be the product of the other two. These medians follow whichever modes still carry the heat, so more scattering can raise them.", "Branches are counted from the lowest at each wavevector.", "The phonons' mesh has 405 wavevectors, and a listed mode's share of the heat is that of all its equivalent wavevectors together. The modes nearest Γ also stand for the longer waves that the mesh misses, so their shares, and those of the lowest frequencies, depend on the mesh.", "Tunnelling between branches is in the conductivity, and is left out of the shares of the heat and of the medians.", "An element's sites are numbered in the order in which the structure lists them.", "Wavevectors q are in the reciprocal axes of the conventional cell.", "The values leave out spin–orbit coupling.", "The remaining notes are on the crystal's structure and ground state.", "The gap in r²SCAN is typically 20 to 30% too narrow, by our tests."], "structure": {"cell": {"a": 5.787, "b": 5.829, "c": 8.198, "alpha": 89.99, "beta": 89.99, "gamma": 90}, "sites": [["Sr", "2i", 0.0065, 0.5296, 0.7507], ["Sr", "2i", 0.4936, 0.0294, 0.7507], ["Hf", "1a", 0, 0, 0], ["Zr", "1b", 0, 0, 0.5], ["Zr", "1e", 0.5, 0.5, 0], ["Zr", "1h", 0.5, 0.5, 0.5], ["O", "2i", 0.0727, 0.0174, 0.2489], ["O", "2i", 0.2135, 0.2862, 0.5385], ["O", "2i", 0.2158, 0.2821, 0.9617], ["O", "2i", 0.2821, 0.784, 0.9615], ["O", "2i", 0.2864, 0.7863, 0.5389], ["O", "2i", 0.4265, 0.5181, 0.2498]], "relaxed_in": "r²SCAN", "starting_structure": "a guess, made by putting other elements into another crystal's structure, and relaxing or resizing it with learned potentials"}, "values": {"conductivity_W_per_m_K": 3.7, "conductivity_by_axis_W_per_m_K": {"a": 3.6, "b": 3.7, "c": 3.8}, "isotopically_pure_conductivity_W_per_m_K": 3.7, "conductivity_in_100_nm_grains_W_per_m_K": 2.8, "conductivity_by_axis_within_one_100_nm_grain_W_per_m_K": {"a": 2.7, "b": 2.7, "c": 2.8}, "frequency_below_which_heat_is_carried_in_100_nm_grains_cm-1": {"50%": 79, "90%": 328}, "percent_of_heat_by_the_lowest_three_branches_in_100_nm_grains": 54, "lattice_thermal_diffusivity_mm2_per_s": 1.5, "isochoric_heat_capacity_MJ_per_m3_K": 2.46, "heat_carriers": {"median_free_path_nm": 30, "median_speed_km_per_s": 3.1, "median_lifetime_ps": 8.5, "percent_of_heat_capacity_that_carries_half_the_heat": 0.43}, "frequency_below_which_heat_is_carried_cm-1": {"50%": 65, "90%": 278}, "percent_of_heat_by_frequency_cm-1": {"0 to 50": 37, "50 to 100": 32, "100 to 150": 10, "150 to 200": 6, "200 to 250": 4, "250 to 300": 2, "300 to 350": 3, "350 to 400": 2, "over 400": 3}, "percent_of_heat_by_branch": {"1": 21, "2": 22, "3": 24, "4": 1, "5": 1, "6": 0, "7 to 60": 31}, "modes_that_carry_the_most_heat": [{"branch": 3, "at": "q = (1/9, 0, 0)", "equivalent_wavevectors": 2, "frequency_cm-1": 43, "speed_km_per_s": 6.4, "lifetime_ps": 25, "percent_of_heat": 4.0}, {"branch": 3, "at": "q = (0, 1/9, 0)", "equivalent_wavevectors": 2, "frequency_cm-1": 42, "speed_km_per_s": 6.4, "lifetime_ps": 25, "percent_of_heat": 3.9}, {"branch": 3, "at": "q = (0, 0, 1/5)", "equivalent_wavevectors": 2, "frequency_cm-1": 56, "speed_km_per_s": 6.5, "lifetime_ps": 13, "percent_of_heat": 2.8}, {"branch": 2, "at": "q = (0, 1/9, 0)", "equivalent_wavevectors": 2, "frequency_cm-1": 25, "speed_km_per_s": 3.8, "lifetime_ps": 46, "percent_of_heat": 2.6}, {"branch": 1, "at": "q = (0, 0, 1/5)", "equivalent_wavevectors": 2, "frequency_cm-1": 30, "speed_km_per_s": 3.6, "lifetime_ps": 36, "percent_of_heat": 2.5}, {"branch": 2, "at": "q = (1/9, 0, 0)", "equivalent_wavevectors": 2, "frequency_cm-1": 25, "speed_km_per_s": 3.8, "lifetime_ps": 41, "percent_of_heat": 2.4}, {"branch": 3, "at": "q = (0, 1/9, 1/5)", "equivalent_wavevectors": 2, "frequency_cm-1": 70, "speed_km_per_s": 6.2, "lifetime_ps": 13, "percent_of_heat": 2.1}, {"branch": 2, "at": "q = (0, 0, 1/5)", "equivalent_wavevectors": 2, "frequency_cm-1": 32, "speed_km_per_s": 3.7, "lifetime_ps": 26, "percent_of_heat": 1.9}], "heat_capacity_weighted_anharmonic_linewidth_percent_of_frequency": 3.0, "cubic_forces_at_classical_thermal_displacements_percent_of_harmonic": 14, "four_phonon_percent_of_heat_carrying_phonons_scattering": 10, "tunnelling_percent_of_conductivity": 16}, "ground_state": {"method": "r²SCAN", "program": "dft", "energy_above_hull_meV_per_atom": 0, "magnetic_order": "none"}, "notes_on_the_results": {"notes": ["The conductivity would be 10% higher without four-phonon scattering, and unchanged in the relaxation-time approximation.", "Our own correction for the longest sound waves, which phono3py's mesh samples poorly, gives 14% of the conductivity.", "The grains' walls are taken to scatter every phonon. The conductivity in grains includes 0.60 W/(m K) of tunnelling, which was calculated again with the walls' scattering added to the modes' widths. The values by axis within one grain include tunnelling.", "Tunnelling isn't calculated again for the mean values without four-phonon scattering and with one isotope of each element, but is held at 0.60 W/(m K).", "By the fitted force constants, the lowest optical mode at Γ is 95 cm⁻¹, moving the atoms mostly along b, with 78% of its kinetic energy on Sr (47% on Sr2 and 31% on Sr1); and the lowest mode of the waves that double the cell, at q = (0, 0, 1/2), is 66 cm⁻¹, moving the atoms mostly along a, with 37% of its kinetic energy on Hf, 33% on Sr (18% on Sr2 and 15% on Sr1), 16% on Zr (16% on Zr2) and 14% on O. A mode can be low because its atoms are heavy, so these shares needn't show which atom is held most loosely.", "A separate calculation of its harmonic spectrum, by frozen waves, found no imaginary mode at its own wavevectors."]}, "run_times": {"this_property": ["Drawing of randomly displaced supercells: 4 s on 4 vCPUs (AMD EPYC).", "r²SCAN single point, 144 runs: from 6 s (60 atoms, 6 k-points) to 46 s (100 atoms, 4 k-points) on 16 vCPUs, summing to 37 min.", "r²SCAN single point, 2 runs (60 atoms, 4 k-points): 21 s each on 4 vCPUs (AMD EPYC).", "r²SCAN DFPT permittivity and Born charges with their ground state (20 atoms, 36 k-points, further k-points of its own for the field's response): 22 s on 16 vCPUs (AMD EPYC).", "phono3py and FourPhonon, phonon Boltzmann transport with three-phonon scattering and randomly sampled four-phonon processes, after a fit of force constants to given forces (20 atoms, 405 three-phonon q-points): 21 min on 16 vCPUs (AMD EPYC).", "Together these used 16 vCPU-hours."]}}